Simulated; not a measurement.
{"formula": "ZrNi15Si4", "space_group": "P4/mmm", "property": "plasma frequency and Fermi velocity", "method": {"name": "r²SCAN", "program": "The DFT code and BoltzTraP2 26.3.1", "known_error": "In our tests on 28 metals, its plasma frequencies missed the measured ones by 13% in the median and were mostly too high, most of all in the magnets Fe and FeSn, at 1.7 and 2.6 times the measured."}, "notes": ["BoltzTraP2 interpolated the bands from 112 irreducible k-points. The sums over the Fermi surface are at 300 K, without spin–orbit coupling. The plasma frequency is Drude's, unscreened. All electrons are taken to have one mean free path λ, which isn't calculated. Correlations that make electrons heavier are left out."], "values": {"plasma_frequency_eV": 1.83, "rms_fermi_velocity_1e5_m_per_s": 1.62, "resistivity_times_mean_free_path_1e-16_ohm_m2": 28.0, "lowest_plasma_frequency_eV": 1.22, "highest_plasma_frequency_eV": 2.06, "resistivity_times_mean_free_path_along_best_axis_1e-16_ohm_m2": 23.0, "resistivity_times_mean_free_path_along_worst_axis_1e-16_ohm_m2": 49.4}, "structure": {"cell": {"a": 3.534, "c": 17.419}, "sites": [["Zr", "1a", 0, 0, 0], ["Ni", "1c", 0.5, 0.5, 0], ["Ni", "2e", 0, 0.5, 0.5], ["Ni", "2h", 0.5, 0.5, 0.2087], ["Ni", "2h", 0.5, 0.5, 0.4025], ["Ni", "4i", 0, 0.5, 0.1122], ["Ni", "4i", 0, 0.5, 0.3051], ["Si", "2g", 0, 0, 0.2081], ["Si", "2g", 0, 0, 0.4029]], "relaxed_in": "r²SCAN", "starting_structure": "a guess, made by putting other elements into a known structure and scaling its cell"}, "ground_state": {"method": "r²SCAN", "program": "dft", "energy_above_hull_meV_per_atom": 30, "magnetic_order": "none"}, "notes_on_the_results": {"notes": ["The plasma frequency is 2.06 eV in the ab plane and 1.22 along c, with a root mean square of 1.83. On their own k-mesh, these sums have 0.53 states per eV and atom at the Fermi level.", "The resistivity times λ is 23.0 × 10⁻¹⁶ Ω m² in the ab plane and 49.4 along c, with a harmonic mean of 28.0."]}, "run_times": {"this_property": ["r²SCAN single point with band energies, 3 runs (20 atoms, 256 k-points): from 19 s (bands at 56 k-points) to 49 s (bands at 320 k-points) on 16 vCPUs (Intel Xeon), summing to 96 s.", "BoltzTraP2, band interpolation and Boltzmann transport, 2 runs (20 atoms): 4 s (16 bands, 56 irreducible k-points) and 4 s (17 bands, 112 irreducible k-points) on 4 vCPUs (Intel Xeon).", "Together these used 26 vCPU-minutes."]}}